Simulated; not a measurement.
{"series": "Selective deposition: MoO₂Cl₂ [dichlorodioxomolybdenum] on a layer of each inhibitor on W(110), with half a layer of O in threefold hollows (2×1)", "what_changes": "the inhibitor", "about": "These values are gathered from the members' own records, and the series may have further members that aren't given here. A pair of members is compared in the methods that have both. The methods disagree on it if two put it in opposite orders, each by more than any stated margin, and it's otherwise too close to tell if one is within that margin. Signs are counted likewise. A percentage is null where the mean size is within the margin. Agreement between methods doesn't show that they're right.", "quantities": [{"quantity": "the whole precursor's adsorption energy on the full layer, in eV", "methods_and_checks": ["Plane-wave PAW DFT on slabs in the DFT code. Learned potentials proposed the structures, r²SCAN+rVV10 converged them, and any other method is a single point on those. Energies have no zero-point terms. Each member has the fastest of its searched reactions, by transition-state theory at 250 °C and 10 Pa, so the sort can change along the series. A product can fall back until its by-product leaves, or until a further step uses it up, which is assumed to take a second. An H atom that splits off an arriving molecule on a metal is assumed not to return. The layer is one packing in a small periodic cell, on an ideal slab, and a missing molecule repeats in every cell. A real layer has a range of gaps, and boundaries and dirt, and can spread aside to make room. A co-reactant can also change it, as by hydrolysing a silane's remaining ligands. So these numbers don't say whether a real film grows. No barrier in a layer has been checked against a measurement. Forty cases on layers were searched again, from another seed and with twice the effort. In r²SCAN+rVV10, 76 bound states moved by 0.06 eV on average (5% of the binding), and three were lower by 0.2 to 0.9 eV. 126 reactions' tops moved by 0.15 eV (13% of their mean distance from the gas's level): 12 were lower by 0.2 to 1.3 eV, and 14 higher by 0.2 to 1.0. So the fastest rate at 250 °C moved over a hundredfold on 17 of 75 faces. Both searches share their potentials and their rules for sites, and can miss the same path. These are calculated steps on ideal slabs, and no forecast of whether or where a film grows, even where the methods agree. A rule that we built on such steps called 22 of 50 published cases of selective deposition rightly (44%), where always saying “no selectivity” gets 25."], "members": [{"member": "BuSH [butanethiol]", "r²SCAN+rVV10": -0.62, "rev-vdW-DF2": -0.52, "optB88-vdW": -0.69}, {"member": "SiMe₃(NMe₂) [(dimethylamino)trimethylsilane]", "r²SCAN+rVV10": -2.3, "rev-vdW-DF2": -1.72, "optB88-vdW": -1.84}, {"member": "aniline", "r²SCAN+rVV10": -0.42, "rev-vdW-DF2": -0.33, "optB88-vdW": -0.46}], "agreement": {"margin": 0.1, "all methods": {"on_each_member's_sign": {"agree": 3, "disagree": 0}, "on_each_pair's_order": {"agree": 3, "disagree": 0}}, "rev-vdW-DF2 against r²SCAN+rVV10": {"on_each_member's_sign": {"agree": 3, "disagree": 0}, "on_each_pair's_order": {"agree": 3, "disagree": 0}, "mean_difference": 0.257, "mean_absolute_difference_as_percent_of_the_mean_size": 23.1, "mean_absolute_difference_in_changes_between_members_as_percent_of_their_mean_size": 26.1}, "optB88-vdW against r²SCAN+rVV10": {"on_each_member's_sign": {"agree": 3, "disagree": 0}, "on_each_pair's_order": {"agree": 3, "disagree": 0}, "mean_difference": 0.117, "mean_absolute_difference_as_percent_of_the_mean_size": 17.1, "mean_absolute_difference_in_changes_between_members_as_percent_of_their_mean_size": 28.2}}}, {"quantity": "the energy of the fastest reaction's top on the full layer, from the reactants, in eV", "methods_and_checks": ["Plane-wave PAW DFT on slabs in the DFT code. Learned potentials proposed the structures, r²SCAN+rVV10 converged them, and any other method is a single point on those. Energies have no zero-point terms. Each member has the fastest of its searched reactions, by transition-state theory at 250 °C and 10 Pa, so the sort can change along the series. A product can fall back until its by-product leaves, or until a further step uses it up, which is assumed to take a second. An H atom that splits off an arriving molecule on a metal is assumed not to return. The layer is one packing in a small periodic cell, on an ideal slab, and a missing molecule repeats in every cell. A real layer has a range of gaps, and boundaries and dirt, and can spread aside to make room. A co-reactant can also change it, as by hydrolysing a silane's remaining ligands. So these numbers don't say whether a real film grows. No barrier in a layer has been checked against a measurement. Forty cases on layers were searched again, from another seed and with twice the effort. In r²SCAN+rVV10, 76 bound states moved by 0.06 eV on average (5% of the binding), and three were lower by 0.2 to 0.9 eV. 126 reactions' tops moved by 0.15 eV (13% of their mean distance from the gas's level): 12 were lower by 0.2 to 1.3 eV, and 14 higher by 0.2 to 1.0. So the fastest rate at 250 °C moved over a hundredfold on 17 of 75 faces. Both searches share their potentials and their rules for sites, and can miss the same path. These are calculated steps on ideal slabs, and no forecast of whether or where a film grows, even where the methods agree. A rule that we built on such steps called 22 of 50 published cases of selective deposition rightly (44%), where always saying “no selectivity” gets 25."], "members": [{"member": "BuSH [butanethiol]", "note": "[C₄H₉S]* + MoO₂Cl₂ → Cl* + [C₄H₉S]MoO₂Cl, where the inhibitor's group is in square brackets. Its top is a constrained structure, and no saddle.", "rev-vdW-DF2": 1.64, "optB88-vdW": 1.39}, {"member": "SiMe₃(NMe₂) [(dimethylamino)trimethylsilane]", "note": "MoO₂Cl₂ → MoO₂Cl* + Cl*.", "r²SCAN+rVV10": -2.16, "rev-vdW-DF2": -1.57, "optB88-vdW": -1.67}, {"member": "aniline", "note": "MoO₂Cl₂ → MoOCl₂* + O*. Its top is a constrained structure, and no saddle.", "r²SCAN+rVV10": 0.17, "rev-vdW-DF2": 0.66, "optB88-vdW": 0.47}]}, {"quantity": "the whole precursor's adsorption energy on the layer with one molecule missing, in eV", "methods_and_checks": ["Plane-wave PAW DFT on slabs in the DFT code. Learned potentials proposed the structures, r²SCAN+rVV10 converged them, and any other method is a single point on those. Energies have no zero-point terms. Each member has the fastest of its searched reactions, by transition-state theory at 250 °C and 10 Pa, so the sort can change along the series. A product can fall back until its by-product leaves, or until a further step uses it up, which is assumed to take a second. An H atom that splits off an arriving molecule on a metal is assumed not to return. The layer is one packing in a small periodic cell, on an ideal slab, and a missing molecule repeats in every cell. A real layer has a range of gaps, and boundaries and dirt, and can spread aside to make room. A co-reactant can also change it, as by hydrolysing a silane's remaining ligands. So these numbers don't say whether a real film grows. No barrier in a layer has been checked against a measurement. Forty cases on layers were searched again, from another seed and with twice the effort. In r²SCAN+rVV10, 76 bound states moved by 0.06 eV on average (5% of the binding), and three were lower by 0.2 to 0.9 eV. 126 reactions' tops moved by 0.15 eV (13% of their mean distance from the gas's level): 12 were lower by 0.2 to 1.3 eV, and 14 higher by 0.2 to 1.0. So the fastest rate at 250 °C moved over a hundredfold on 17 of 75 faces. Both searches share their potentials and their rules for sites, and can miss the same path. These are calculated steps on ideal slabs, and no forecast of whether or where a film grows, even where the methods agree. A rule that we built on such steps called 22 of 50 published cases of selective deposition rightly (44%), where always saying “no selectivity” gets 25."], "members": [{"member": "BuSH [butanethiol]", "note": "It binds more strongly beyond a barrier to its entry. It's held by a transfer of charge, with no bond, and so this depends on its coverage.", "r²SCAN+rVV10": -0.78, "rev-vdW-DF2": -0.6, "optB88-vdW": -0.8}, {"member": "SiMe₃(NMe₂) [(dimethylamino)trimethylsilane]", "r²SCAN+rVV10": -2.38, "rev-vdW-DF2": -1.87, "optB88-vdW": -1.95}, {"member": "aniline", "r²SCAN+rVV10": -2.7, "rev-vdW-DF2": -2.13, "optB88-vdW": -2.31}], "agreement": {"margin": 0.1, "all methods": {"on_each_member's_sign": {"agree": 3, "disagree": 0}, "on_each_pair's_order": {"agree": 3, "disagree": 0}}, "rev-vdW-DF2 against r²SCAN+rVV10": {"on_each_member's_sign": {"agree": 3, "disagree": 0}, "on_each_pair's_order": {"agree": 3, "disagree": 0}, "mean_difference": 0.42, "mean_absolute_difference_as_percent_of_the_mean_size": 21.5, "mean_absolute_difference_in_changes_between_members_as_percent_of_their_mean_size": 20.3}, "optB88-vdW against r²SCAN+rVV10": {"on_each_member's_sign": {"agree": 3, "disagree": 0}, "on_each_pair's_order": {"agree": 3, "disagree": 0}, "mean_difference": 0.267, "mean_absolute_difference_as_percent_of_the_mean_size": 14.3, "mean_absolute_difference_in_changes_between_members_as_percent_of_their_mean_size": 23.4}}}]}